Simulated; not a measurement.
{"series": "Adsorption of water and the alcohols, ROH, on β-Si₃N₄(0001) with 6.0 Cl and 6.0 NH per nm²", "what_changes": "the group R", "about": "These values are gathered from the members' own records, and the series may have further members that aren't given here. A pair of members is compared in the methods that have both. The methods disagree on it if two put it in opposite orders, each by more than any stated margin, and it's otherwise too close to tell if one is within that margin. Signs are counted likewise. A percentage is null where the mean size is within the margin. Agreement between methods doesn't show that they're right.", "quantities": [{"quantity": "adsorption energy, in eV", "methods_and_checks": ["Plane-wave PAW DFT, with one adsorbate in a periodic slab's cell. A learned potential proposed the poses, r²SCAN+rVV10 relaxed the best, and the other functionals took its lowest structure, which they relaxed again on metals and left as it was elsewhere, so another form may be lower in them. Each value is for the lowest structure found in which the adsorbate stays whole, counted from the clean slab and the free adsorbate, and is negative for binding. A member that reacted in every start, or in effect in its lowest structure, is missing. Reactions weren't searched for and no barrier was calculated, so a member with no remark on a lower product may be only metastable too. Members can also differ in their cell, as each one's coverage shows, and unlike surfaces in their slab's thickness and in how fully they're ended."], "members": [{"member": "H2O", "note": "0.7 per nm²; no bond to the surface; the search also met a lower product of a reaction, at -0.53 eV in r²SCAN+rVV10; its class is unchecked against measurements", "r²SCAN+rVV10": -0.18, "rev-vdW-DF2": -0.13, "RPBE-D3": -0.15, "HSE06-D3": -0.15, "ωB97M-V": -0.16}, {"member": "MeOH", "note": "0.7 per nm²; no bond to the surface; its class is unchecked against measurements", "r²SCAN+rVV10": -0.25, "rev-vdW-DF2": -0.21, "RPBE-D3": -0.22, "HSE06-D3": -0.23, "ωB97M-V": -0.26}, {"member": "EtOH", "note": "0.7 per nm²; no bond to the surface; the search also met a lower product of a reaction, at -0.60 eV in r²SCAN+rVV10; its class is unchecked against measurements", "r²SCAN+rVV10": -0.28, "rev-vdW-DF2": -0.24, "RPBE-D3": -0.25, "HSE06-D3": -0.27, "ωB97M-V": -0.29}], "agreement": {"margin": 0.05, "all methods": {"on_each_member's_sign": {"agree": 3, "disagree": 0}, "on_each_pair's_order": {"agree": 2, "disagree": 0, "too_close_to_tell": 1}}, "rev-vdW-DF2 against r²SCAN+rVV10": {"on_each_member's_sign": {"agree": 3, "disagree": 0}, "on_each_pair's_order": {"agree": 2, "disagree": 0, "too_close_to_tell": 1}, "mean_difference": 0.0433, "mean_absolute_difference_as_percent_of_the_mean_size": 18.3, "mean_absolute_difference_in_changes_between_members_as_percent_of_their_mean_size": 10.0}, "RPBE-D3 against r²SCAN+rVV10": {"on_each_member's_sign": {"agree": 3, "disagree": 0}, "on_each_pair's_order": {"agree": 2, "disagree": 0, "too_close_to_tell": 1}, "mean_difference": 0.03, "mean_absolute_difference_as_percent_of_the_mean_size": 12.7, "mean_absolute_difference_in_changes_between_members_as_percent_of_their_mean_size": 0.0}, "HSE06-D3 against r²SCAN+rVV10": {"on_each_member's_sign": {"agree": 3, "disagree": 0}, "on_each_pair's_order": {"agree": 2, "disagree": 0, "too_close_to_tell": 1}, "mean_difference": 0.02, "mean_absolute_difference_as_percent_of_the_mean_size": 8.5, "mean_absolute_difference_in_changes_between_members_as_percent_of_their_mean_size": 20.0}, "ωB97M-V against r²SCAN+rVV10": {"on_each_member's_sign": {"agree": 3, "disagree": 0}, "on_each_pair's_order": {"agree": 2, "disagree": 0, "too_close_to_tell": 1}, "mean_difference": 0.0, "mean_absolute_difference_as_percent_of_the_mean_size": 5.6, "mean_absolute_difference_in_changes_between_members_as_percent_of_their_mean_size": 30.0}}}]}